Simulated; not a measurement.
{"series": "Ordered monolayers: R = 11-aminoundecyl; bare wurtzite ZnO(10-10); 4.47 molecules per nm²", "what_changes": "the head", "about": "These values are gathered from the members' own records, and the series may have further members that aren't given here. A pair of members is compared in the methods that have both. The methods disagree on it if two put it in opposite orders, each by more than any stated margin, and it's otherwise too close to tell if one is within that margin. Signs are counted likewise. A percentage is null where the mean size is within the margin. Agreement between methods doesn't show that they're right.", "quantities": [{"quantity": "the energy of the equation, per molecule, in eV", "methods_and_checks": ["Plane-wave PAW DFT in VASP 6.6.1, at 0 K with no vibrations. rev-vdW-DF2 relaxed the structures, and r²SCAN+rVV10, optB88-vdW and BEEF-vdW are single points on those. These calculations missed our marks against measured monolayers, as their changes of work function are off by 69 to 87%, mostly too negative, and their energies are unchecked. A second, harder search of 55 random layers found a packing over 0.1 eV lower for 3 of them, by up to 0.3 eV (16%). It moved their changes of work function, which depend strongly on the packing, by about 0.14 eV (12%) on average, and by up to 1.6 eV."], "members": [{"member": "R–COOH → RCOO* + H*", "rev-vdW-DF2": -2.9, "r²SCAN+rVV10": -3.07, "optB88-vdW": -3.42, "BEEF-vdW": -2.6}, {"member": "R–SH → RS* + H*", "rev-vdW-DF2": -2.72, "r²SCAN+rVV10": -2.9, "optB88-vdW": -3.17, "BEEF-vdW": -2.26}], "agreement": {"margin": 0.1, "all methods": {"on_each_member's_sign": {"agree": 2, "disagree": 0}, "on_each_pair's_order": {"agree": 1, "disagree": 0}}, "r²SCAN+rVV10 against rev-vdW-DF2": {"on_each_member's_sign": {"agree": 2, "disagree": 0}, "on_each_pair's_order": {"agree": 1, "disagree": 0}, "mean_difference": -0.175, "mean_absolute_difference_as_percent_of_the_mean_size": 6.2, "mean_absolute_difference_in_changes_between_members_as_percent_of_their_mean_size": 5.6}, "optB88-vdW against rev-vdW-DF2": {"on_each_member's_sign": {"agree": 2, "disagree": 0}, "on_each_pair's_order": {"agree": 1, "disagree": 0}, "mean_difference": -0.485, "mean_absolute_difference_as_percent_of_the_mean_size": 17.3, "mean_absolute_difference_in_changes_between_members_as_percent_of_their_mean_size": 38.9}, "BEEF-vdW against rev-vdW-DF2": {"on_each_member's_sign": {"agree": 2, "disagree": 0}, "on_each_pair's_order": {"agree": 1, "disagree": 0}, "mean_difference": 0.38, "mean_absolute_difference_as_percent_of_the_mean_size": 13.5, "mean_absolute_difference_in_changes_between_members_as_percent_of_their_mean_size": 88.9}}}, {"quantity": "the change of work function, in eV", "methods_and_checks": ["Plane-wave PAW DFT in VASP 6.6.1, at 0 K with no vibrations. rev-vdW-DF2 relaxed the structures, and r²SCAN+rVV10, optB88-vdW and BEEF-vdW are single points on those. These calculations missed our marks against measured monolayers, as their changes of work function are off by 69 to 87%, mostly too negative, and their energies are unchecked. A second, harder search of 55 random layers found a packing over 0.1 eV lower for 3 of them, by up to 0.3 eV (16%). It moved their changes of work function, which depend strongly on the packing, by about 0.14 eV (12%) on average, and by up to 1.6 eV."], "members": [{"member": "R–COOH → RCOO* + H*", "rev-vdW-DF2": -1.08, "r²SCAN+rVV10": -1.01, "optB88-vdW": -1.07, "BEEF-vdW": -0.91}, {"member": "R–SH → RS* + H*", "rev-vdW-DF2": -1.73, "r²SCAN+rVV10": -1.66, "optB88-vdW": -1.71, "BEEF-vdW": -1.56}], "agreement": {"margin": 0.3, "all methods": {"on_each_member's_sign": {"agree": 2, "disagree": 0}, "on_each_pair's_order": {"agree": 1, "disagree": 0}}, "r²SCAN+rVV10 against rev-vdW-DF2": {"on_each_member's_sign": {"agree": 2, "disagree": 0}, "on_each_pair's_order": {"agree": 1, "disagree": 0}, "mean_difference": 0.07, "mean_absolute_difference_as_percent_of_the_mean_size": 5.0, "mean_absolute_difference_in_changes_between_members_as_percent_of_their_mean_size": 0.0}, "optB88-vdW against rev-vdW-DF2": {"on_each_member's_sign": {"agree": 2, "disagree": 0}, "on_each_pair's_order": {"agree": 1, "disagree": 0}, "mean_difference": 0.015, "mean_absolute_difference_as_percent_of_the_mean_size": 1.1, "mean_absolute_difference_in_changes_between_members_as_percent_of_their_mean_size": 1.5}, "BEEF-vdW against rev-vdW-DF2": {"on_each_member's_sign": {"agree": 2, "disagree": 0}, "on_each_pair's_order": {"agree": 1, "disagree": 0}, "mean_difference": 0.17, "mean_absolute_difference_as_percent_of_the_mean_size": 12.1, "mean_absolute_difference_in_changes_between_members_as_percent_of_their_mean_size": 0.0}}}]}